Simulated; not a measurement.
{"property": "cleavage", "host": "GeO2", "host_structure": "rutile-type", "plane": "(0 0 1)", "series": ["The cleavage of rutile-type GeO2", "The cleavage of rutile-type crystals on (0 0 1)"], "definition": "The work of separation is the energy to part the crystal at a cut, per unit area, and so is the sum of the two new faces' energies. The rigid one moves the two sides apart with no atom relaxed, and the traction is its slope with the opening. The cut is the one with the lowest relaxed work that was found in the plane's own cell, and the lowest work also counts any wider cell that was searched. Griffith's toughness is the stress intensity at which a sharp mode-I crack on this plane releases the lowest work, by anisotropic elasticity in plane strain. It is given as a range over the directions of the crack's front. It leaves out lattice trapping and plastic flow, so a ductile metal's real toughness is far higher. The z axis is the plane's normal, so a slab's upper face is (0 0 1).", "method": "r²SCAN in VASP 6.6.1 (a patched build), on 36 atoms that are 17.3 Å thick, in a cell of 4.42 × 4.42 Å, with about 12.5 Å of vacuum once they're apart. The learned potential PET-MAD ranked 7 cuts of the plane's own cell, and searched the lowest for other forms, in 44 relaxations from shakes and bursts of heat. It searched 2 doubled cells likewise, for reconstructions and stepped cuts, in 1864 more. r²SCAN then relaxed the starts that are listed, and every value and structure here is DFT's. No atom was added or removed, and a reconstruction of a longer period would be missed. Forms in which N or O pairs as in a molecule were left out, where there was any other. Proposed forms in which a layer peels off were left out, since in a metastable crystal they begin another phase. So were clean faces on which the search's heat or hard shakes had put an atom on another element's site, or sunk one metal below another, which takes diffusion. The slab's middle, with 12 of its atoms, was held as in the crystal. The rest was relaxed on 16 k-points, and the energy is on 25 k-points, with Gaussian smearing of 0.07 eV and, where its faces differ, a dipole correction. A relaxation had that only if the slab has a gap and its two vacuum levels differ by over 1 eV. The closed cell has the same points in the plane, and its cut was opened by lengthening its third vector. All values are from plane waves to 600 eV and the PAW datasets Ge_d_GW and O_GW_new. Stresses were corrected for the basis's Pulay stress. Moments, parallel on each face, were tried on the atoms that lose bonds, in the rigid cut and in any low slab with a gap under 0.6 eV. A magnetic state is given if it's over 4 meV lower, so where moments are just setting in, a traction can be too high by a few per cent of the peak. PBEsol and r²SCAN+rVV10 repeated the key energies, and the traction at r²SCAN's peak, as single points on its structures, strained to their own lattices, but for r²SCAN+rVV10, which is on r²SCAN's. HSE06 repeated the relaxed work on the unstrained structures and 16 k-points, with r²SCAN's change to the finer mesh added. The other functionals had the starting moments of r²SCAN's magnetic states, and tried no others. Bader's charges are from critic2. Neighbours are listed out to 2.29 Å, or to 1.22 times the nearest one's distance if that is more, and gaps are those on the k-mesh. There is no spin–orbit coupling, zero-point motion or temperature.", "known_errors": "On the cases calculated so far, the main method missed its check against published measurements, most of them taken from abstracts or at second hand: Griffith's toughness was off by 31% (0.18 MPa√m) at the median of 37 measured planes of brittle crystals, and too low in 25, and the order was right in 92% of the pairs whose measurements differ by over 30%. The plane of lowest toughness was one that is seen to cleave most readily in 36 of 47 crystals. In a sample of planes, a finer k-mesh or a thicker slab moved the work by under 1%, but by 3% where a face reconstructs deeply. Single points in a second code, our DFT code, on the same structures gave most works within 2%, and all within about 4%. With dispersion a slab still attracts its images: twice the vacuum raised such functionals' works by up to 0.013 J/m², which is 3% of a layered crystal's. A harder search of the wider cells was then added wherever a wider form competes, except in metallic elements, but such a plane may have a still lower one. The traction is that of the cut of the lowest rigid work, and on the learned potential another cut's peak is over 10% lower in 4% of planes.", "doubts": ["Some of these results are doubtful; see the notes after them."], "rigid_work_of_separation_J_per_m2": {"r2SCAN": 6.71, "PBEsol": 6.27, "r2SCAN+rVV10": 7.21}, "relaxed_work_of_separation_J_per_m2": {"r2SCAN": 4.67, "PBEsol": 4.4, "r2SCAN+rVV10": 5.19, "HSE06": 4.42}, "relaxed_work_of_separation_in_a_wider_cell_J_per_m2": {"r2SCAN": 3.68, "PBEsol": 3.27, "r2SCAN+rVV10": 4.22, "HSE06": 3.29}, "agreement_on_the_lowest_work": "The methods span 0.95 J/m², or 26% of their mean size.", "peak_traction_GPa": {"r2SCAN": 55.3, "PBEsol": 52.5, "r2SCAN+rVV10": 56.8}, "agreement_on_the_traction": "The methods span 4.3 GPa, or 8% of their mean size.", "opening_at_the_peak_r2SCAN_ang": 0.45, "Griffith_toughness_r2SCAN_MPa_sqrt_m": [1.28, 1.32], "stiffness_along_the_normal_r2SCAN_GPa": 578, "cut": {"bonds_broken_in_the_cell": "4 Ge–O of 1.88 Å", "outermost_atoms": "1 Ge + 2 O on both faces", "gap_between_its_atomic_planes_ang": 1.44, "bonds_broken_per_nm2": 20.5, "rigid_work_per_broken_bond_r2SCAN_eV": 2.04}, "perfect_crystal_r2SCAN": {"space_group": "P4_2/mnm (136)", "conventional_cell_to_which_the_indices_refer": {"a_ang": 4.419, "c_ang": 2.876}, "gap_eV": 2.39, "atoms": [{"element": "Ge", "neighbours_ang": "4 O at 1.881, 2 O at 1.912", "bader_charge_e": 2.59}, {"element": "O", "neighbours_ang": "2 Ge at 1.881, 1 Ge at 1.912", "bader_charge_e": -1.29}]}, "rigid_opening_r2SCAN": {"columns": ["opening_ang", "energy_J_per_m2", "traction_GPa", "gap_eV"], "rows": ["0 | 0.0 | 0.16 | 2.39", "0.15 | 0.287 | 34.6 | 2.19", "0.3 | 0.946 | 50.8 | 1.92", "0.45 | 1.754 | 55.3 | 1.61", "0.6 | 2.576 | 53.3 | 1.29", "0.8 | 3.567 | 45.1 | 0.9", "1.05 | 4.554 | 33.7 | 0.5", "1.4 | 5.479 | 20.1 | 0.12", "1.9 | 6.166 | 8.76 | 0.0", "2.6 | 6.532 | 2.64 | 0.0", "3.6 | 6.673 | 0.64 | 0.0", "apart | 6.71 | – | 0.0"]}, "starts_on_the_coarser_mesh_r2SCAN": [{"start": "the rigid cut", "work_J_per_m2": 4.67, "ended": "as the one given"}, {"start": "a shake of the best", "work_J_per_m2": 4.67}, {"start": "the potential's lowest", "cells": 2, "cut": "another, which is stepped", "work_J_per_m2": 3.68, "ended": "as the one given"}, {"start": "the potential's lowest", "cells": 2, "cut": "another, which is stepped", "work_J_per_m2": 3.79}, {"start": "a shake of the best", "cells": 2, "cut": "another, which is stepped", "work_J_per_m2": 3.68}], "relaxed_slab_r2SCAN": {"slab_gap_eV": 1.31, "ionisation_energy_of_the_highest_filled_level_which_may_be_a_surface_state_eV": 7.11, "outermost_atoms_of_either_face": [{"element": "O", "depth_ang": 0.0, "moved_outwards_ang": 0.16, "moved_sideways_ang": 0.16, "neighbours_ang": "1 Ge at 1.788, 1 Ge at 1.980", "bader_charge_e": -1.17}, {"element": "Ge", "depth_ang": 0.36, "moved_outwards_ang": -0.2, "moved_sideways_ang": 0.0, "neighbours_ang": "2 O at 1.788, 2 O at 1.799", "bader_charge_e": 2.38}, {"element": "Ge", "depth_ang": 1.43, "moved_outwards_ang": 0.17, "moved_sideways_ang": 0.0, "neighbours_ang": "2 O at 1.874, 4 O at 1.984", "bader_charge_e": 2.52}, {"element": "O", "depth_ang": 1.64, "moved_outwards_ang": -0.04, "moved_sideways_ang": 0.05, "neighbours_ang": "1 Ge at 1.799, 1 Ge at 1.874, 1 Ge at 1.928", "bader_charge_e": -1.29}], "structure": {"cell_ang": [[4.419, 0.0, 0.0], [0.0, 4.419, 0.0], [0.0, 0.0, 28.3]], "atoms_ang": ["Ge 0.000 0.000 6.450", "O -1.238 -1.238 6.089", "O -3.180 -3.180 6.089", "Ge -2.209 -2.209 7.515", "O -0.893 -3.525 7.731", "O -3.525 -0.893 7.731", "Ge 0.000 0.000 9.187", "O -1.347 -1.347 9.087", "O -3.071 -3.071 9.087", "Ge -2.209 -2.209 10.528", "O -0.861 -3.557 10.576", "O -3.557 -0.861 10.576", "Ge 0.000 0.000 12.003", "O -1.352 -1.352 12.003", "O -3.066 -3.066 12.003", "Ge -2.209 -2.209 13.441", "O -0.857 -3.561 13.441", "O -3.561 -0.857 13.441", "Ge 0.000 0.000 14.879", "O -1.352 -1.352 14.879", "O -3.066 -3.066 14.879", "Ge -2.209 -2.209 16.317", "O -0.857 -3.561 16.317", "O -3.561 -0.857 16.317", "Ge 0.000 0.000 17.792", "O -1.348 -1.348 17.744", "O -3.071 -3.071 17.744", "Ge -2.209 -2.209 19.133", "O -0.862 -3.557 19.233", "O -3.557 -0.862 19.233", "Ge 0.000 0.000 20.805", "O -1.316 -1.316 20.589", "O -3.102 -3.102 20.589", "Ge -2.209 -2.209 21.870", "O -0.971 -3.448 22.231", "O -3.448 -0.971 22.231"]}}, "slab_in_the_wider_cell_r2SCAN": {"cell": "6.25 × 6.25 Å", "sort": "a stepped cut, which shares the atoms otherwise between the sides", "slab_gap_eV": 2.41, "ionisation_energy_of_the_highest_filled_level_which_may_be_a_surface_state_eV": 7.23, "outermost_atoms_of_either_face": [{"element": "O", "depth_ang": 0.0, "neighbours_ang": "1 Ge at 1.750, 1 Ge at 1.840", "bader_charge_e": -1.13}, {"element": "Ge", "depth_ang": 0.51, "neighbours_ang": "2 O at 1.750, 2 O at 1.812", "bader_charge_e": 2.36}, {"element": "O", "depth_ang": 1.46, "neighbours_ang": "1 Ge at 1.742, 1 Ge at 1.822", "bader_charge_e": -1.24}, {"element": "O", "depth_ang": 1.56, "neighbours_ang": "1 Ge at 1.812, 1 Ge at 1.905, 1 Ge at 2.050", "bader_charge_e": -1.27}, {"element": "Ge", "depth_ang": 1.62, "neighbours_ang": "1 O at 1.742, 2 O at 1.838, 1 O at 1.847, 1 O at 2.050", "bader_charge_e": 2.46}], "structure": {"cell_ang": [[4.419, -4.419, 0.0], [4.419, 4.419, 0.0], [0.0, 0.0, 29.8]], "atoms_ang": ["Ge -2.209 -4.418 6.675", "O -0.629 -3.861 6.167", "O -3.597 -0.887 9.122", "Ge 2.222 -2.236 9.063", "O 3.597 -3.531 9.122", "O 0.630 -0.556 6.167", "Ge -0.167 -0.211 7.789", "O -1.499 -1.322 7.628", "O -3.084 -3.235 7.731", "Ge 4.586 0.211 7.789", "O 3.085 -1.183 7.731", "O 1.500 -3.096 7.628", "Ge -2.221 -2.182 9.063", "O -0.803 -3.462 9.156", "O -3.578 -0.872 12.006", "Ge 2.210 -2.212 11.989", "O 3.579 -3.546 12.006", "O 0.804 -0.956 9.156", "Ge 0.009 0.002 10.588", "O -1.384 -1.314 10.563", "O -3.048 -3.078 10.541", "Ge 4.410 -0.001 10.588", "O 3.049 -1.340 10.541", "O 1.384 -3.104 10.563", "Ge -2.209 -2.206 11.989", "O -0.856 -3.554 12.006", "O -3.561 -0.857 14.879", "Ge 2.210 -2.209 14.879", "O 3.562 -3.561 14.879", "O 0.856 -0.864 12.006", "Ge 0.000 0.000 13.441", "O -1.352 -1.352 13.441", "O -3.066 -3.066 13.441", "Ge 4.419 0.000 13.441", "O 3.067 -1.352 13.441", "O 1.352 -3.066 13.441", "Ge -2.209 -2.209 14.879", "O -0.857 -3.561 14.879", "O -3.554 -0.856 17.753", "Ge 2.207 -2.208 17.769", "O 3.555 -3.562 17.753", "O 0.857 -0.857 14.879", "Ge 0.000 0.000 16.317", "O -1.352 -1.352 16.317", "O -3.066 -3.066 16.317", "Ge 4.419 0.000 16.317", "O 3.067 -1.352 16.317", "O 1.352 -3.066 16.317", "Ge -2.206 -2.210 17.769", "O -0.872 -3.578 17.752", "O -3.462 -0.803 20.602", "Ge 2.183 -2.196 20.695", "O 3.462 -3.614 20.602", "O 0.872 -0.840 17.752", "Ge 0.002 0.009 19.170", "O -1.314 -1.384 19.196", "O -3.078 -3.048 19.217", "Ge 4.418 -0.008 19.170", "O 3.078 -1.370 19.217", "O 1.315 -3.034 19.196", "Ge -2.182 -2.221 20.695", "O -0.887 -3.597 20.636", "O -3.861 -0.629 23.591", "Ge 4.419 -2.209 23.084", "O 3.862 -3.789 23.591", "O 0.888 -0.821 20.636", "Ge -0.211 -0.167 21.969", "O -1.322 -1.499 22.130", "O -3.235 -3.084 22.027", "Ge 4.630 0.168 21.969", "O 3.236 -1.334 22.027", "O 1.323 -2.919 22.130"]}}, "notes_on_the_results": {"doubts": ["The narrow slab's relaxation reaches its held middle, whose bonds changed by up to 1.5% and whose forces reach 0.7 eV/Å. So a thicker slab may give a lower work."]}, "run_times": ["r²SCAN relaxation of the crystal, in VASP (6 atoms): 250 s on 16 vCPUs (AMD EPYC).", "a search of cuts and their faces on the learned potential PET-MAD (36 atoms): 174 s on 16 vCPUs (AMD EPYC).", "r²SCAN relaxation of a slab, in VASP, 6 runs (36 to 72 atoms): 399 to 6,325 s each on 32 vCPUs (AMD EPYC).", "r²SCAN relaxation of a slab, from a shake, in VASP, 2 runs (36 to 72 atoms): 4,273 to 6,173 s each on 32 vCPUs (AMD EPYC, Intel Xeon).", "r²SCAN single point of the closed cell, in VASP, 2 runs (36 atoms): 87 to 260 s each on 32 vCPUs (AMD EPYC).", "r²SCAN single point of a slab, in VASP, 7 runs (36 to 72 atoms): 203 to 2,524 s each on 32 vCPUs (AMD EPYC, Intel Xeon).", "r²SCAN single point of a partly opened cut, in VASP, 10 runs (36 atoms): 116 to 309 s each on 32 vCPUs (AMD EPYC, Intel Xeon).", "PBEsol relaxation of the crystal, in VASP (6 atoms): 48 s on 16 vCPUs (AMD EPYC).", "PBEsol single point of the closed cell, in VASP (36 atoms): 77 s on 32 vCPUs (AMD EPYC).", "PBEsol single point of a slab, in VASP, 4 runs (36 to 72 atoms): 238 to 1,450 s each on 32 vCPUs (AMD EPYC, Intel Xeon).", "PBEsol single point of a partly opened cut, in VASP (36 atoms): 115 s on 32 vCPUs (AMD EPYC).", "r²SCAN+rVV10 single point of the closed cell, in VASP (36 atoms): 96 s on 32 vCPUs (AMD EPYC).", "r²SCAN+rVV10 single point of a slab, in VASP, 4 runs (36 to 72 atoms): 195 to 1,635 s each on 32 vCPUs (AMD EPYC).", "r²SCAN+rVV10 single point of a partly opened cut, in VASP (36 atoms): 116 s on 32 vCPUs (Intel Xeon).", "HSE06 single point of the closed cell, in VASP (36 atoms): 6,124 s on 32 vCPUs (AMD EPYC).", "HSE06 single point of a slab, in VASP, 3 runs (36 to 72 atoms): 5,938 to 16,050 s each on 32 vCPUs (AMD EPYC, Intel Xeon).", "a search of faces in a wider cell on the learned potential PET-MAD, 4 runs (72 atoms): 1,571 to 5,016 s each on 16 vCPUs (AMD EPYC, Intel Xeon).", "r²SCAN phonons and stiffness of the unstrained crystal, in VASP (24 atoms): 559 s on 32 vCPUs (AMD EPYC)."]}